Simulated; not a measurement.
{"material": "P-3m1 BaMg₂As₂(0001) on P3₁21 BeF₂(10-10)", "family": "junctions of semiconductors and insulators", "design": {"substrate": "BeF2", "film": "BaMg2As2", "fit": 1}, "method": "One abrupt interface between two stoichiometric slabs in vacuum, at 0 K, with the film strained to the substrate. Indices are on the axes of each space group's standard setting. Each crystal was relaxed beforehand in r²SCAN+rVV10 in VASP. The learned potential PET-MAD ranked its faces and endings, and with D3 chose the arrangement, and but for magnetic metals and some other magnets set the film's thinning and inner displacements and each slab's far face, which DFT holds as they are. r²SCAN+rVV10 in our DFT code (PAW, 480 eV, dipole correction) relaxed up to 6 Å on each side of the interface, and the same atoms of each slab alone, for up to three pairs of endings. The values are those of the pair with the highest work of separation less the cost of its two cuts, which is the potential's less what the bare slabs gain in DFT. That pair's bare substrate is then looked up in a table, made once beforehand, of the slabs that this library's calculations relaxed for the same cut of that face. The lowest in the same cell and on the same k-mesh is taken, unless one on another mesh, or in a smaller cell that tiles this one, is clearly lower. Any with more paired anions is passed over. The table's slab is run as it stands, in this cell and on this k-mesh, and here it's 0.50 J/m² lower than the search's own. So the work of separation, the substrate's bare levels and the dipole are that slab's. The bare film is the search's own, and may not be its lowest. The film is then joined to that slab again, as it is wherever under 0.5 J/m² of work is left. On that build the new cell ends 0.11 J/m² above the first, so the first is reported, with none of its values from that build. The field that carries the joined cell's band edges to the interface is still fitted with the search's own slab. Band edges are those of the unstrained bulk crystals in HSE06, plus any spin–orbit shift, lined up by the atoms' potentials in each slab's middle, and followed to the interface along any field there. The spin–orbit shifts of BaMg₂As₂ are from r²SCAN in VASP.", "check_against_measurements": {"summary": "The valence offsets were compared with published measurements on 103 pairs, whatever face was measured, and the conduction offsets on 40, many of them derived from measured gaps. They were 0.91 and 0.93 eV off (root mean square). Half of the valence offsets were within 0.38 eV, but 19 missed by over 1 eV, and the worst by 3.9 eV. Sorted afterwards, those with a face that is said to be made neutral by a partly filled plane, or with a warning of a field, did no better than predicting no change, and those with a gap of over 6 eV were about 1.2 eV off. The work and the dipole are unchecked. About a fifth of the library was added after this comparison: most of its magnets, ordered alloys and semimetals, every crystal of over 24 atoms, and those with Pr, Nd or a noble gas.", "properties": {"valence offset": {"bar": "missed, with a mean error in a change of 0.92 eV, against a bar of 0.35 and 1.76 for predicting no change", "least_change_taken_as_resolved": "0.95 eV"}, "conduction offset": {"bar": "missed, with a mean error in a change of 0.70 eV, against a bar of 0.35 and 1.42 for predicting no change", "least_change_taken_as_resolved": "0.95 eV"}}}, "warnings": ["Nothing tests how far the two crystals would react in time, or whether this interface could be grown. Other faces, endings or oxygen contents can give very different values."], "caution": "Some of these results are doubtful; see the notes after them.", "substrate": {"formula": "BeF2", "space_group": "P3_121", "lattice_lengths_A": [4.613, 4.613, 5.093], "face": "(10-10)", "cells_in_the_ending": 1, "outer_planes_before_relaxing": "F, Be at 0.5 Å, F at 1.0 Å, F at 1.6 Å", "on_the_relaxed_bare_face": "each element's outermost atom lies at a depth of 0.0 Å for F and 0.8 Å for Be", "hse06_gap_eV": 11.07, "r2scan_rvv10_gap_without_spin_orbit_coupling_eV": 9.47, "spin_orbit_coupling_included": false, "bare_ionisation_energy_eV": 11.67, "bare_electron_affinity_eV": 0.6}, "film": {"formula": "BaMg2As2", "space_group": "P-3m1", "lattice_lengths_A": [4.468, 4.468, 7.729], "face": "(0001)", "cells_in_the_ending": 1, "outer_planes_before_relaxing": "Mg, As at 0.8 Å, Ba at 2.9 Å", "on_the_relaxed_bare_face": "each element's outermost atom lies at a depth of 0.0 Å for Mg, 0.6 Å for As and 2.7 Å for Ba", "note": "The lattice lengths are the unstrained crystal's, and the bare levels the strained film's.", "hse06_gap_eV": 1.57, "r2scan_rvv10_gap_without_spin_orbit_coupling_eV": 1.4, "spin_orbit_coupling_included": true, "bare_ionisation_energy_eV": 4.34, "bare_electron_affinity_eV": 2.77}, "fit": "4 cells of BaMg₂As₂(0001) on 3 of BeF₂(10-10), with [11-20] along [1-210], in 70.5 Å² and 195 atoms; the film is strained by +3.2% and −1.3% in the plane and −0.4% along its normal", "values": {"valence_offset_eV": 6.59, "conduction_offset_eV": -2.9, "work_of_separation_J_per_m2": 0.29, "shortest_distance_across_A": 1.87, "interface_dipole_eV": -0.74, "alignment": "straddling (type I), with the lower conduction edge in BaMg₂As₂ and the higher valence edge in BaMg₂As₂"}, "standard_errors": {}, "definitions": {"valence_offset_eV": "The film's valence edge less the substrate's.", "conduction_offset_eV": "The film's conduction edge less the substrate's.", "work_of_separation_J_per_m2": "The energy to part the interface into two relaxed slabs, with the film still strained.", "shortest_distance_across_A": "The shortest distance between an atom of the substrate and one of the film.", "interface_dipole_eV": "How far joining raises the film's levels against the substrate's, from where a common vacuum level puts them."}, "search": ["the learned potential PET-MAD, with D3's dispersion, relaxed 32 placings of 2 pairs of endings, and has a work of separation of 0.94 J/m² for this one, against its own bare slabs", "BeF₂ ends, before relaxing and in one cell of its face, in F, Be at 0.5 Å, F at 1.0 Å, F at 1.6 Å", "BaMg₂As₂ ends, before relaxing and in one cell of its face, in Mg, As at 0.8 Å, Ba at 2.9 Å"], "other_endings": ["with BeF₂ ending in F, BeF at 0.6 Å, BeF at 1.1 Å, F at 1.7 Å, the search's own cells rank 0.06 J/m² behind in the same DFT, and that pair was taken no further"], "bonding": "shortest distance across 1.87 Å (Mg–F, the film's atom first); contacts within 1.17 times their covalent radii and 0.7 Å of both atoms' shortest: Mg–F 5.7 per nm² at 1.87–2.08 Å, As–Be 2.8 per nm² at 2.33–2.44 Å, Mg–Be 1.4 per nm² at 2.76 Å", "structure": {"cell_A": [[4.613, 0.0, 0.0], [0.0, 15.28, 0.0], [0.0, 0.0, 56.0]], "symbols": "F F Be Be F F F Be F F F Be Be F F F Be F F F Be Be F F F Be F F F Be Be F F F Be F F F Be Be F F F Be F F F Be Be F F F Be F F F Be Be F F F Be F F F Be Be F F F Be F F F Be Be F F F Be F F F Be Be F F F Be F F F Be Be F F F Be F F F Be Be F F F Be F F F Be Be F F F Be F F F Be Be F F F Be F F F Be Be F F F Be F Mg As Ba As Mg Mg As Ba As Mg Mg As Ba As Mg Mg As Ba As Mg Mg As Ba As Mg Mg As Ba As Mg Mg As Ba As Mg Mg As Ba As Mg Mg As Ba As Mg Mg As Ba As Mg Mg As Ba As Mg Mg As Ba As Mg", "substrate_atoms": 135, "positions_from_the_learned_potential_A": [[1.14, 1.49, 7.25], [2.24, 4.19, 7.4], [3.41, 3.61, 8.1], [1.27, 0.25, 7.97], [4.56, 4.52, 8.22], [3.41, 2.39, 8.94], [1.82, 0.47, 9.46], [2.52, 1.71, 10.03], [1.56, 2.82, 10.52], [3.4, 1.2, 11.2], [4.23, 3.95, 11.65], [1.05, 3.39, 11.86], [3.36, 0.02, 12.2], [1.93, 4.56, 12.4], [1.08, 2.23, 12.88], [3.91, 0.53, 13.54], [0.2, 1.7, 14.03], [3.91, 2.86, 14.52], [1.08, 1.17, 15.18], [1.93, 3.93, 15.66], [3.36, 3.4, 15.86], [1.05, 0.0, 16.2], [4.23, 4.56, 16.39], [3.39, 2.23, 16.88], [1.6, 0.53, 17.54], [2.5, 1.7, 18.02], [1.6, 2.86, 18.51], [3.39, 1.17, 19.17], [4.23, 3.93, 19.66], [1.05, 3.4, 19.85], [3.36, 0.0, 20.19], [1.93, 4.56, 20.39], [1.08, 2.23, 20.87], [3.91, 0.51, 21.56], [0.13, 1.74, 21.92], [3.83, 2.94, 22.22], [0.97, 1.34, 23.2], [1.84, 3.86, 23.38], [3.31, 3.46, 23.54], [0.86, 15.23, 23.91], [4.17, 4.55, 24.18], [3.34, 2.16, 24.49], [1.58, 0.37, 25.29], [2.08, 1.78, 25.18], [1.54, 2.82, 26.03], [1.14, 6.58, 7.25], [2.24, 9.28, 7.4], [3.41, 8.71, 8.1], [1.27, 5.34, 7.97], [4.56, 9.61, 8.22], [3.41, 7.48, 8.94], [1.82, 5.57, 9.46], [2.52, 6.8, 10.03], [1.56, 7.91, 10.52], [3.4, 6.3, 11.2], [4.23, 9.04, 11.65], [1.05, 8.49, 11.86], [3.36, 5.11, 12.2], [1.93, 9.66, 12.4], [1.08, 7.32, 12.88], [3.91, 5.62, 13.54], [0.2, 6.79, 14.03], [3.91, 7.96, 14.52], [1.08, 6.26, 15.18], [1.93, 9.02, 15.66], [3.36, 8.49, 15.86], [1.05, 5.09, 16.2], [4.23, 9.66, 16.39], [3.39, 7.32, 16.88], [1.6, 5.62, 17.54], [2.5, 6.79, 18.02], [1.6, 7.96, 18.51], [3.39, 6.26, 19.17], [4.23, 9.02, 19.66], [1.05, 8.49, 19.85], [3.36, 5.09, 20.19], [1.93, 9.66, 20.39], [1.08, 7.32, 20.87], [3.88, 5.67, 21.55], [0.19, 6.83, 22.03], [3.94, 7.91, 22.8], [1.15, 6.26, 23.11], [2.05, 9.12, 23.98], [3.43, 8.44, 24.15], [1.02, 5.02, 23.99], [4.34, 9.6, 24.7], [3.28, 7.28, 25.24], [1.66, 5.33, 25.35], [2.16, 6.57, 26.08], [1.04, 7.57, 26.24], [1.14, 11.68, 7.25], [2.24, 14.38, 7.4], [3.41, 13.8, 8.1], [1.27, 10.43, 7.97], [4.56, 14.7, 8.22], [3.41, 12.57, 8.94], [1.82, 10.66, 9.46], [2.52, 11.89, 10.03], [1.56, 13.0, 10.52], [3.4, 11.39, 11.2], [4.23, 14.14, 11.65], [1.05, 13.58, 11.86], [3.36, 10.2, 12.2], [1.93, 14.75, 12.4], [1.08, 12.42, 12.88], [3.91, 10.72, 13.54], [0.2, 11.88, 14.03], [3.91, 13.05, 14.52], [1.08, 11.35, 15.18], [1.93, 14.11, 15.66], [3.36, 13.58, 15.86], [1.05, 10.19, 16.2], [4.23, 14.75, 16.39], [3.39, 12.42, 16.88], [1.6, 10.72, 17.54], [2.5, 11.88, 18.02], [1.6, 13.05, 18.51], [3.39, 11.35, 19.17], [4.23, 14.11, 19.66], [1.05, 13.58, 19.85], [3.36, 10.19, 20.19], [1.93, 14.75, 20.39], [1.08, 12.42, 20.87], [3.95, 10.66, 21.55], [0.21, 11.83, 22.03], [3.82, 12.92, 22.56], [1.02, 11.34, 23.31], [1.74, 14.21, 23.21], [3.12, 13.66, 23.69], [1.09, 10.24, 24.4], [4.02, 14.86, 24.12], [2.82, 12.84, 24.97], [1.58, 10.94, 25.84], [1.81, 12.61, 26.1], [0.51, 13.35, 25.95], [2.24, 13.27, 48.75], [4.55, 14.52, 48.18], [4.55, 11.98, 46.0], [2.24, 13.23, 43.91], [4.55, 14.49, 43.11], [2.24, 13.25, 41.22], [4.55, 14.5, 40.42], [4.55, 11.96, 38.32], [2.24, 13.23, 36.21], [4.55, 14.49, 35.41], [2.24, 13.25, 33.52], [4.55, 14.5, 32.72], [4.56, 11.98, 30.6], [2.34, 13.1, 28.33], [0.02, 14.37, 27.59], [4.55, 1.81, 48.75], [2.24, 3.06, 48.18], [2.24, 0.52, 46.0], [4.55, 1.77, 43.91], [2.24, 3.03, 43.11], [4.55, 1.79, 41.22], [2.24, 3.04, 40.42], [2.24, 0.5, 38.32], [4.55, 1.77, 36.21], [2.24, 3.03, 35.41], [4.55, 1.79, 33.52], [2.24, 3.04, 32.72], [2.21, 0.43, 30.53], [4.48, 1.67, 28.59], [2.18, 3.05, 27.86], [2.24, 5.63, 48.75], [4.55, 6.88, 48.18], [4.55, 4.34, 46.0], [2.24, 5.59, 43.91], [4.55, 6.85, 43.11], [2.24, 5.61, 41.22], [4.55, 6.86, 40.42], [4.55, 4.32, 38.32], [2.24, 5.59, 36.21], [4.55, 6.85, 35.41], [2.24, 5.61, 33.52], [4.55, 6.86, 32.72], [4.56, 4.3, 30.55], [2.4, 5.67, 28.37], [0.06, 7.04, 27.82], [4.55, 9.45, 48.75], [2.24, 10.7, 48.18], [2.24, 8.16, 46.0], [4.55, 9.41, 43.91], [2.24, 10.67, 43.11], [4.55, 9.43, 41.22], [2.24, 10.68, 40.42], [2.24, 8.14, 38.32], [4.55, 9.41, 36.21], [2.24, 10.67, 35.41], [4.55, 9.43, 33.52], [2.24, 10.68, 32.72], [2.24, 8.13, 30.68], [4.47, 9.42, 28.77], [2.15, 10.45, 27.82]], "relaxed_positions_A": [[1.14, 1.49, 7.25], [2.24, 4.19, 7.4], [3.41, 3.61, 8.1], [1.27, 0.25, 7.97], [4.56, 4.52, 8.22], [3.41, 2.39, 8.94], [1.82, 0.47, 9.46], [2.52, 1.71, 10.03], [1.56, 2.82, 10.52], [3.4, 1.2, 11.2], [4.23, 3.95, 11.65], [1.05, 3.39, 11.86], [3.36, 0.02, 12.2], [1.93, 4.56, 12.4], [1.08, 2.23, 12.88], [3.91, 0.53, 13.54], [0.2, 1.7, 14.03], [3.91, 2.86, 14.52], [1.08, 1.17, 15.18], [1.93, 3.93, 15.66], [3.36, 3.4, 15.86], [1.05, 0.0, 16.2], [4.23, 4.56, 16.39], [3.39, 2.23, 16.88], [1.6, 0.53, 17.54], [2.5, 1.7, 18.02], [1.6, 2.86, 18.51], [3.39, 1.17, 19.17], [4.23, 3.93, 19.66], [1.05, 3.4, 19.85], [3.36, 0.0, 20.19], [1.93, 4.56, 20.39], [1.08, 2.23, 20.87], [3.95, 0.48, 21.53], [0.19, 1.7, 21.97], [3.86, 2.87, 22.29], [1.09, 1.32, 23.16], [1.91, 3.79, 23.41], [3.36, 3.34, 23.65], [1.1, 15.34, 24.03], [4.21, 4.54, 24.15], [3.6, 2.14, 24.62], [1.9, 0.37, 25.36], [2.72, 1.66, 25.77], [1.69, 2.76, 25.9], [1.14, 6.58, 7.25], [2.24, 9.28, 7.4], [3.41, 8.71, 8.1], [1.27, 5.34, 7.97], [4.56, 9.61, 8.22], [3.41, 7.48, 8.94], [1.82, 5.57, 9.46], [2.52, 6.8, 10.03], [1.56, 7.91, 10.52], [3.4, 6.3, 11.2], [4.23, 9.04, 11.65], [1.05, 8.49, 11.86], [3.36, 5.11, 12.2], [1.93, 9.66, 12.4], [1.08, 7.32, 12.88], [3.91, 5.62, 13.54], [0.2, 6.79, 14.03], [3.91, 7.96, 14.52], [1.08, 6.26, 15.18], [1.93, 9.02, 15.66], [3.36, 8.49, 15.86], [1.05, 5.09, 16.2], [4.23, 9.66, 16.39], [3.39, 7.32, 16.88], [1.6, 5.62, 17.54], [2.5, 6.79, 18.02], [1.6, 7.96, 18.51], [3.39, 6.26, 19.17], [4.23, 9.02, 19.66], [1.05, 8.49, 19.85], [3.36, 5.09, 20.19], [1.93, 9.66, 20.39], [1.08, 7.32, 20.87], [3.9, 5.67, 21.53], [0.22, 6.78, 22.06], [3.99, 7.84, 22.84], [1.21, 6.17, 23.07], [2.06, 9.09, 23.95], [3.44, 8.41, 24.18], [1.08, 4.93, 23.97], [4.34, 9.59, 24.66], [3.23, 7.29, 25.29], [1.67, 5.31, 25.33], [2.07, 6.57, 26.08], [0.95, 7.57, 26.16], [1.14, 11.68, 7.25], [2.24, 14.38, 7.4], [3.41, 13.8, 8.1], [1.27, 10.43, 7.97], [4.56, 14.7, 8.22], [3.41, 12.57, 8.94], [1.82, 10.66, 9.46], [2.52, 11.89, 10.03], [1.56, 13.0, 10.52], [3.4, 11.39, 11.2], [4.23, 14.14, 11.65], [1.05, 13.58, 11.86], [3.36, 10.2, 12.2], [1.93, 14.75, 12.4], [1.08, 12.42, 12.88], [3.91, 10.72, 13.54], [0.2, 11.88, 14.03], [3.91, 13.05, 14.52], [1.08, 11.35, 15.18], [1.93, 14.11, 15.66], [3.36, 13.58, 15.86], [1.05, 10.19, 16.2], [4.23, 14.75, 16.39], [3.39, 12.42, 16.88], [1.6, 10.72, 17.54], [2.5, 11.88, 18.02], [1.6, 13.05, 18.51], [3.39, 11.35, 19.17], [4.23, 14.11, 19.66], [1.05, 13.58, 19.85], [3.36, 10.19, 20.19], [1.93, 14.75, 20.39], [1.08, 12.42, 20.87], [3.96, 10.68, 21.53], [0.24, 11.83, 22.06], [3.91, 12.93, 22.61], [1.08, 11.29, 23.27], [1.92, 14.28, 23.26], [3.27, 13.73, 23.76], [1.11, 10.21, 24.39], [4.24, 14.88, 24.18], [2.87, 12.85, 24.98], [1.59, 10.92, 25.78], [1.83, 12.6, 26.08], [0.52, 13.31, 25.86], [1.99, 13.28, 48.64], [4.3, 14.54, 48.08], [4.3, 11.99, 45.9], [1.99, 13.25, 43.81], [4.3, 14.51, 43.01], [2.0, 13.27, 41.12], [4.3, 14.52, 40.32], [4.3, 11.98, 38.21], [1.99, 13.25, 36.11], [4.3, 14.51, 35.31], [2.0, 13.27, 33.42], [4.3, 14.52, 32.62], [4.36, 11.96, 30.54], [2.19, 13.08, 28.32], [-0.15, 14.3, 27.45], [4.3, 1.82, 48.64], [1.99, 3.08, 48.08], [1.99, 0.53, 45.9], [4.3, 1.79, 43.81], [1.99, 3.05, 43.01], [4.3, 1.81, 41.12], [2.0, 3.06, 40.32], [2.0, 0.52, 38.21], [4.3, 1.79, 36.11], [1.99, 3.05, 35.31], [4.3, 1.81, 33.42], [2.0, 3.06, 32.62], [1.94, 0.44, 30.4], [3.98, 1.67, 28.08], [1.66, 3.19, 27.72], [1.99, 5.64, 48.64], [4.3, 6.9, 48.08], [4.3, 4.35, 45.9], [1.99, 5.61, 43.81], [4.3, 6.87, 43.01], [2.0, 5.63, 41.12], [4.3, 6.88, 40.32], [4.3, 4.34, 38.21], [1.99, 5.61, 36.11], [4.3, 6.87, 35.31], [2.0, 5.63, 33.42], [4.3, 6.88, 32.62], [4.27, 4.33, 30.5], [2.16, 5.71, 28.37], [-0.13, 7.08, 27.71], [4.3, 9.46, 48.64], [1.99, 10.72, 48.08], [1.99, 8.17, 45.9], [4.3, 9.43, 43.81], [1.99, 10.69, 43.01], [4.3, 9.45, 41.12], [2.0, 10.7, 40.32], [2.0, 8.16, 38.21], [4.3, 9.43, 36.11], [1.99, 10.69, 35.31], [4.3, 9.45, 33.42], [2.0, 10.7, 32.62], [2.01, 8.15, 30.61], [4.26, 9.44, 28.66], [1.96, 10.43, 27.77]], "largest_force_eV_per_A": 0.052}, "notes_on_the_results": {"warnings": ["The joined cell has rearranged, moving an atom of F in BeF₂ by 1.3 Å, and another search could end elsewhere.", "Alone, the slab of BeF₂ has rearranged, moving an atom of Be by 1.6 Å. Its bare levels are that slab's, and the work is measured against it.", "The comparison with measurements had each search's own bare slabs and joined cell, so it doesn't test a work that is found this way."]}, "run_times": ["structure search with the learned potential PET-MAD and D3 (195 atoms): 577 s on 16 vCPUs (AMD EPYC).", "r²SCAN+rVV10 potentials and edges of a bulk crystal in our DFT code, 2 runs (5 to 9 atoms): 4 to 5 s each on 16 vCPUs (AMD EPYC).", "HSE06 band edges of a bulk crystal in our DFT code, 2 runs (5 to 9 atoms): 6 to 9 s each on 16 vCPUs (AMD EPYC).", "r²SCAN+rVV10 relaxation of a slab in our DFT code, 5 runs (60 to 195 atoms): 48 to 1,407 s each on 16 vCPUs (AMD EPYC, Intel Xeon).", "r²SCAN+rVV10 single point of a slab in our DFT code, 5 runs (60 to 195 atoms): 55 to 299 s each on 16 vCPUs (AMD EPYC, Intel Xeon).", "r²SCAN+rVV10 single point of the table's slab in our DFT code (135 atoms): 52 s on 16 vCPUs (AMD EPYC).", "r²SCAN+rVV10 single point of a slab in our DFT code, 3 runs (135 to 195 atoms): 152 to 554 s each on 16 vCPUs (Intel Xeon).", "r²SCAN+rVV10 single point of a slab in our DFT code (60 atoms): 116 s on 8 vCPUs (Intel Xeon).", "potentials and band edges of a bulk crystal in our DFT code, in r²SCAN+rVV10, 2 runs (5 to 9 atoms): 4 to 7 s each on 16 vCPUs (AMD EPYC).", "search of a film's placings with the learned potential PET-MAD and D3 (195 atoms): 120 s on 16 vCPUs (AMD EPYC).", "r²SCAN+rVV10 relaxation of a slab in our DFT code (195 atoms): 340 s on 32 vCPUs (Intel Xeon).", "HSE06 band edges of BeF₂, at listed points and over the zone, in our DFT code (9 atoms): 12 s on 16 vCPUs (AMD EPYC).", "HSE06 band edges of BaMg₂As₂, at listed points and over the zone, in our DFT code (5 atoms): 15 s on 16 vCPUs (Intel Xeon)."]}